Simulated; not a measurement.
{"series": "Interstitial H at the dislocations of Mo", "what_changes": "the dislocation", "about": "These values are gathered from the members' own records, and the series may have further members that aren't given here. A pair of members is compared in the methods that have both. The methods disagree on it if two put it in opposite orders, each by more than any stated margin, and it's otherwise too close to tell if one is within that margin. Signs are counted likewise. A percentage is null where the mean size is within the margin. Agreement between methods doesn't show that they're right.", "quantities": [{"quantity": "the binding energy at the best place found, in eV (positive for attraction)", "methods_and_checks": ["Plane-wave PAW DFT, on periodic arrays of dislocations 1 to 4 nm apart. PBEsol relaxed the structures, or RPBE those of Fe, Co and Ni, and the other methods are single points. This kind of calculation narrowly missed its check against measurements. r²SCAN gave 9 of 13 bindings within a factor of 1.5 (median error 18%), while H in Al, N in Fe, O in Ta and Ag in Al were 36 to 70% too weak. Differences between like cases had 13 of 16 signs right, but a median error of 53%, where 50% was allowed. That covers only the hosts Al, Fe, Ni, Cu, Ag, Ta and W."], "members": [{"member": "1/2⟨111⟩ edge dislocation", "PBEsol": 0.76, "r²SCAN": 0.74, "RPBE": 0.69}, {"member": "1/2⟨111⟩ screw dislocation", "PBEsol": 0.5, "r²SCAN": 0.44, "RPBE": 0.43}, {"member": "1/2⟨111⟩ 71° mixed dislocation", "PBEsol": 0.72, "r²SCAN": 0.71, "RPBE": 0.66}, {"member": "⟨100⟩ edge dislocation", "PBEsol": 1.14, "r²SCAN": 1.14, "RPBE": 1.05}], "agreement": {"margin": 0.03, "all methods": {"on_each_member's_sign": {"agree": 4, "disagree": 0}, "on_each_pair's_order": {"agree": 5, "disagree": 0, "too_close_to_tell": 1}}, "r²SCAN against PBEsol": {"on_each_member's_sign": {"agree": 4, "disagree": 0}, "on_each_pair's_order": {"agree": 5, "disagree": 0, "too_close_to_tell": 1}, "mean_difference": -0.0225, "mean_absolute_difference_as_percent_of_the_mean_size": 2.9, "mean_absolute_difference_in_changes_between_members_as_percent_of_their_mean_size": 9.7}, "RPBE against PBEsol": {"on_each_member's_sign": {"agree": 4, "disagree": 0}, "on_each_pair's_order": {"agree": 5, "disagree": 0, "too_close_to_tell": 1}, "mean_difference": -0.0725, "mean_absolute_difference_as_percent_of_the_mean_size": 9.3, "mean_absolute_difference_in_changes_between_members_as_percent_of_their_mean_size": 4.6}}}]}